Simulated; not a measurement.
{"title": "Ordered monolayers of R–COOH (R = pentafluorophenyl) on bare α-Al₂O₃(0001)", "method": "Plane-wave PAW DFT in VASP 6.6.1, at 0 K with no vibrations. rev-vdW-DF2 relaxed the structures, and r²SCAN+rVV10, optB88-vdW and BEEF-vdW are single points on those. The three vdW-DFs use VASP's recommended PAW datasets at 500 eV, and r²SCAN+rVV10 harder ones at 600 eV. The single points have real-space projectors, a dipole correction and on a metal a finer mesh of k-points than the relaxations. Smearing is Gaussian, of 0.15 eV on a metal and otherwise 0.03, and energies are extrapolated to none. At each density, rigid molecules with extended chains were packed from random starts, the learned potential PET-MAD-S with D3 relaxed and varied the best of those, and DFT relaxed the lowest few. The free molecule is the lowest of up to four conformers, with its chain extended. A second search on the potential began from the lowest arrangements of the heads and their protons that it had found with ethyl tails.", "known_errors": "This kind of calculation missed our marks against measured monolayers, each of which was compared at its measured density, or else at the one with the lowest energy per molecule. For 33 layers the change of work function was off by 0.5 to 0.6 eV (69 to 87%, by the functional), mostly too negative, which is about as poor as guessing one value. Only 8 of those were measured from a clean face, and there rev-vdW-DF2 was off by 0.4 eV (56%). The tilts of 22 were off by 23° (109%), mostly too large. The thicknesses of 13 were off by 18%, and the densities of 18 by 19%, both mostly too small. The energies are unchecked. A second, harder search of 55 random layers found a packing over 0.1 eV lower for 3 of them, by up to 0.3 eV (16%). It moved their changes of work function, which depend strongly on the packing, by about 0.14 eV (12%) on average, and by up to 1.6 eV. Finer k-points moved 16 layers' energies by at most 0.02 eV (0.3% on average). The layer is a perfect crystal with at most three molecules in its cell, on a flat face. So small a cell can space the heads unevenly, which overstates a layer's crowding. A real layer has disordered chains, domains and pinholes, and may rebuild the face, as thiolates do on Cu, Ag and Au by binding adatoms. The search started from the stated form of the head, with acidic protons free to move, so another form may be lower. No barrier to forming the layer, or to its falling apart, was calculated. The energies leave out the entropy that a gas loses on binding, and any solvent, so they don't by themselves say which density forms. ", "face": {"name": "bare α-Al₂O₃(0001)", "made": "The slab was cut from the bulk crystal, with 4 Al–O₃–Al layers, of which the lowest is held. Its back is bare and relaxed. It keeps the lattice constants of r²SCAN+rVV10, and was relaxed again in each layer's own cell."}, "molecule": {"formula": "C₇HF₅O₂", "smiles": "OC(=O)c1c(F)c(F)c(F)c(F)c1F", "R": "pentafluorophenyl"}, "equation": "R–COOH → RCOO* + H*", "notation": "* marks what is on the face, and a negative energy is downhill from the clean face and the gas. The H* is on one of the face's anions. A tilt is from the face's normal, and the thickness runs from the clean face's highest atom to each molecule's highest, both other than H, and is averaged over the cell's molecules. The change of work function is that of the vacuum level over the face, against that under the slab. It leaves out band bending.", "layers": [{"molecules_per_nm²": 3.41, "area_per_molecule_Å²": 29.3, "molecules_in_the_cell": 2, "k_points": "2×4", "energy_of_the_equation_per_molecule_eV": {"rev-vdW-DF2": -2.74, "r²SCAN+rVV10": -2.93, "optB88-vdW": -3.08, "BEEF-vdW": -2.58}, "energy_per_area_in_rev-vdW-DF2_eV_per_nm²": -9.3, "tilt_of_each_tail_degrees": [38, 30], "thickness_Å": 7.3, "each_molecule's_bonds_to_the_face_Å": ["O–Al 1.83", "O–Al 1.86, O–Al 1.88"], "packings_relaxed_with_the_potential": 431, "DFT's_other_packings_above_it_eV_per_molecule": [0.06, 0.07]}, {"molecules_per_nm²": 2.56, "area_per_molecule_Å²": 39.1, "molecules_in_the_cell": 1, "k_points": "2×4", "energy_of_the_equation_per_molecule_eV": {"rev-vdW-DF2": -2.65, "r²SCAN+rVV10": -2.83, "optB88-vdW": -2.95, "BEEF-vdW": -2.4}, "energy_per_area_in_rev-vdW-DF2_eV_per_nm²": -6.8, "tilt_of_each_tail_degrees": [48], "thickness_Å": 6.9, "each_molecule's_bonds_to_the_face_Å": ["O–Al 1.83"], "packings_relaxed_with_the_potential": 193, "DFT's_other_packings_above_it_eV_per_molecule": [0.08, 0.18]}, {"molecules_per_nm²": 2.04, "area_per_molecule_Å²": 48.9, "molecules_in_the_cell": 2, "k_points": "2×2", "energy_of_the_equation_per_molecule_eV": {"rev-vdW-DF2": -2.92, "r²SCAN+rVV10": -3.13, "optB88-vdW": -3.23, "BEEF-vdW": -2.68}, "energy_per_area_in_rev-vdW-DF2_eV_per_nm²": -6.0, "tilt_of_each_tail_degrees": [67, 64], "thickness_Å": 5.2, "each_molecule's_bonds_to_the_face_Å": ["O–Al 1.81, F–Al 2.04", "O–Al 1.87, O–Al 1.91"], "packings_relaxed_with_the_potential": 399, "DFT's_other_packings_above_it_eV_per_molecule": [0.14, 0.15, 0.2]}], "between_the_densities": {"molecules_per_nm²_with_the_lowest_energy_per_molecule": {"rev-vdW-DF2": 2.04, "r²SCAN+rVV10": 2.04, "optB88-vdW": 2.04, "BEEF-vdW": 2.04}, "one_density_is_within_0.05_eV_of_the_lowest_in_every_method": true, "energy_of_each_added_molecule_eV": {"from 2.04 to 2.56 per nm²": {"rev-vdW-DF2": -1.6, "r²SCAN+rVV10": -1.6, "optB88-vdW": -1.8, "BEEF-vdW": -1.3}, "from 2.56 to 3.41 per nm²": {"rev-vdW-DF2": -3.0, "r²SCAN+rVV10": -3.2, "optB88-vdW": -3.5, "BEEF-vdW": -3.1}}, "note": "An added molecule's energy is a small difference between two layers, which magnifies their errors several times."}, "structure_of_one_layer": {"molecules_per_nm²": 3.41, "cell_Å": [[1.797, 12.447, 0.0], [-4.491, 1.556, 0.0], [0.0, 0.0, 36.0]], "atoms_Å": ["Al -4.49 1.56 1.00 held", "O 1.12 8.37 1.14 held", "O -0.62 3.01 1.14 held", "O -3.19 2.62 1.14 held", "Al -3.59 4.15 2.00 held", "Al -1.79 2.07 2.31", "O -3.86 5.60 3.32", "O -0.21 1.62 3.32", "O -2.19 3.67 3.32", "Al -4.48 1.55 4.22", "Al -3.58 4.13 4.66", "O -0.60 3.24 5.51", "O -3.36 2.49 5.56", "O -3.19 9.79 5.43", "Al -1.74 2.11 6.48", "Al -0.06 -0.02 6.85", "O -2.03 3.55 7.66", "O -0.26 8.87 7.60", "O -2.22 10.79 7.52", "Al -3.59 4.14 8.24", "Al -0.90 4.67 1.00 held", "O -1.57 0.59 1.14 held", "O -1.52 7.68 1.14 held", "O 0.40 5.74 1.14 held", "Al 0.00 7.26 2.00 held", "Al -2.69 6.74 2.29", "O -0.30 8.71 3.27", "O -1.12 6.28 3.29", "O -3.10 8.33 3.28", "Al -0.90 4.66 4.20", "Al -0.01 7.28 4.60", "O -1.54 7.85 5.45", "O 0.15 5.66 5.52", "O 0.39 12.94 5.55", "Al -2.79 6.77 6.32", "Al -0.86 4.67 6.88", "O -2.83 8.12 7.60", "O -3.01 1.01 7.90", "O -0.38 1.54 7.69", "Al 0.38 7.46 8.33", "Al -1.80 9.34 1.00 held", "O -2.47 5.26 1.14 held", "O -2.42 12.34 1.14 held", "O -0.50 10.40 1.14 held", "Al -0.90 11.93 2.00 held", "Al 0.90 9.86 2.30", "O -1.18 13.38 3.31", "O -2.02 10.97 3.29", "O 0.51 11.46 3.31", "Al -1.81 9.35 4.15", "Al -0.90 11.93 4.65", "O -2.41 12.57 5.55", "O -0.66 10.27 5.44", "O -2.26 5.18 5.55", "Al 0.89 9.83 6.46", "Al -1.76 9.27 6.70", "O 0.61 11.31 7.73", "O -3.75 5.77 7.63", "O -0.98 6.20 8.15", "Al -0.99 11.67 8.31", "O 1.99 0.53 10.21", "C 1.92 1.71 10.60", "O 1.19 2.64 10.04", "C 2.72 2.14 11.80", "C 2.77 3.47 12.25", "F 2.06 4.46 11.65", "C 3.53 3.86 13.35", "F 3.55 5.15 13.75", "C 4.29 2.92 14.04", "F 5.03 3.29 15.09", "C 4.27 1.59 13.62", "F 5.02 0.68 14.28", "C 3.51 1.22 12.52", "F 3.60 -0.08 12.17", "O 2.83 9.71 10.01", "C 1.74 9.15 10.41", "O 1.16 8.15 9.87", "C 1.13 9.68 11.66", "C 1.81 10.58 12.51", "F 3.04 11.03 12.23", "C 1.27 11.01 13.72", "F 1.97 11.84 14.52", "C 0.01 10.56 14.12", "F -0.53 10.99 15.27", "C -0.70 9.69 13.30", "F -1.94 9.29 13.66", "C -0.15 9.26 12.09", "F -0.93 8.46 11.34", "H -2.86 1.55 8.76", "H -1.85 6.44 8.54"]}, "run_times": ["rev-vdW-DF2 relaxation of a molecule in VASP, with the learned potential PET-MAD-S choosing the steps, 2 runs (15 atoms): 304 to 451 s each on 32 vCPUs (AMD EPYC).", "single points of a molecule in VASP, in rev-vdW-DF2, optB88-vdW, BEEF-vdW (15 atoms): 378 s on 32 vCPUs (AMD EPYC).", "single points of a molecule in VASP, in r²SCAN+rVV10 (15 atoms): 400 s on 32 vCPUs (AMD EPYC).", "search over packings with the learned potential PET-MAD-S and D3, 13 runs (82 to 130 atoms): 578 to 1,334 s each on 32 vCPUs (AMD EPYC, Intel Xeon).", "rev-vdW-DF2 relaxation in VASP, with the learned potential PET-MAD-S choosing the steps, 15 runs (55 to 130 atoms): 485 to 1,460 s each on 32 vCPUs (AMD EPYC, Intel Xeon).", "single points in VASP, in rev-vdW-DF2, optB88-vdW, BEEF-vdW, 5 runs (55 to 130 atoms): 518 to 1,144 s each on 32 vCPUs (AMD EPYC).", "single points in VASP, in r²SCAN+rVV10, 6 runs (40 to 130 atoms): 595 to 1,690 s each on 32 vCPUs (AMD EPYC, Intel Xeon).", "single points in VASP, in rev-vdW-DF2, with spin, 3 runs (55 to 130 atoms): 385 to 1,283 s each on 32 vCPUs (AMD EPYC).", "search over packings with the learned potential PET-MAD-S and D3, 6 runs (51 to 55 atoms): 198 to 399 s each on 16 vCPUs (AMD EPYC, Intel Xeon).", "rev-vdW-DF2 relaxation in VASP, with the learned potential PET-MAD-S choosing the steps, 2 runs (40 atoms): 497 to 712 s each on 16 vCPUs (AMD EPYC, Intel Xeon).", "single points in VASP, in rev-vdW-DF2, optB88-vdW, BEEF-vdW (40 atoms): 741 s on 16 vCPUs (AMD EPYC)."]}